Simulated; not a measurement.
{"formula": "La10Au3As8O10", "space_group": "I4/m", "property": "orbital make-up of the electronic states", "method": {"name": "r²SCAN, with Löwdin's projections of the states", "program": "our DFT code", "known_error": "In our tests on 61 crystals, our DFT code and VASP agreed within 0.05 eV on a centre and 1 point on a share nine times in ten, but another choice of orbitals often changes a share by 10 to 60% of itself, and typically moves a centre by 0.1 eV, or by 0.3 for an early metal's d and 0.7 for a metal's p."}, "notes": ["Our DFT code projects the states on free atoms' orbitals, made orthogonal by Löwdin's method, and our own script averages over energy, so counts and shares are approximate.", "A shell's centre is the mean energy of the middle 80% of its filled states, over all its element's atoms, and its marks are the means around their 10% and 90% points. Its count includes its share of the bonds, so a formally empty shell has one too.", "What a shell has below the lowest energy that is counted, as in the 2s bands of N, O and F, is left out, so its count can be short.", "Energies are from the Fermi level, and states are counted down to −12 eV, or −17 for As 4s. A shell may have gaps between its marks, so its centre is a mean and needn't be a level. Weight in a distant band can pull a mark far out, and the centre too.", "Densities of states are of both spins, and are converged to about 5%, except beside narrow peaks and in dips. Those at the Fermi level are averaged over about 0.1 eV, so beside a steep edge they take in its tail.", "The rest of the states lies in shells that aren't named, such as most elements' outer s, or in no orbital, as between the atoms. Most metals' empty p shells aren't projected on, so their neighbours' counts and shares take in part of that weight.", "The d shell of La is wide enough to take in part of the neighbours' states, so its weight in the filled states and at the Fermi level can be too high.", "The f shell of La is empty in the free atom, so its count is mixed in from other states, and its weight in the filled states and at the Fermi level depends much on the projection.", "These states are calculated without spin–orbit coupling, which would split Au 5d."], "values": {"filled_shells": {"La 5d": {"electrons_per_atom": 1.3, "centre_eV": -4.27, "lower_mark_eV": -5.9, "upper_mark_eV": -1.5}, "La 4f": {"electrons_per_atom": 0.2, "centre_eV": -3.51, "lower_mark_eV": -4.8, "upper_mark_eV": -1.0}, "Au 5d": {"electrons_per_atom": 9.5, "centre_eV": -5.19, "lower_mark_eV": -6.1, "upper_mark_eV": -3.7}, "As 4s": {"electrons_per_atom": 1.7, "centre_eV": -10.82, "lower_mark_eV": -12.4, "upper_mark_eV": -5.9}, "As 4p": {"electrons_per_atom": 3.6, "centre_eV": -2.84, "lower_mark_eV": -5.9, "upper_mark_eV": -0.9}, "O 2p": {"electrons_per_atom": 4.7, "centre_eV": -4.32, "lower_mark_eV": -5.0, "upper_mark_eV": -3.5}}, "states_at_the_fermi_level_per_eV_per_atom": 0.055, "mean_states_per_eV_per_atom_in_ranges_from_the_fermi_level": {"−1.5 to 0 eV": 0.24, "−0.3 to 0 eV": 0.06, "0 to 0.3 eV": 0.067, "0 to 1.5 eV": 0.18}, "shares_at_the_fermi_level_percent": {"As 4p": 57, "Au 5d": 13, "La 5d": 9, "As 4s": 8, "La 4f": 3, "O 2p": 1, "the rest": 9}, "states_at_the_fermi_level_per_eV_per_atom_of_its_element": {"La 5d": 0.015, "La 4f": 0.006, "Au 5d": 0.075, "As 4s": 0.017, "As 4p": 0.12, "O 2p": 0.002}}, "structure": {"cell": {"a": 9.33, "c": 15.075}, "sites": [["La", "4e", 0, 0, 0.3413], ["La", "16i", 0.0984, 0.2938, 0.1744], ["Au", "2a", 0, 0, 0], ["Au", "4c", 0, 0.5, 0], ["As", "8h", 0.1292, 0.7534, 0], ["As", "8h", 0.2602, 0.4024, 0], ["O", "4d", 0, 0.5, 0.25], ["O", "16i", 0.101, 0.8032, 0.2554]], "relaxed_in": "r²SCAN", "starting_structure": "a guess, made by putting other elements into another crystal's structure, and relaxing or resizing it with learned potentials"}, "ground_state": {"method": "r²SCAN", "program": "our DFT code", "energy_above_hull_meV_per_atom": 0, "magnetic_order": "none"}, "notes_on_the_results": {"notes": ["Within 1.5 eV of the Fermi level the density of states, per eV and atom and averaged over about 0.1 eV, is highest (0.49) at the upper end of that range. Within 1.5 eV of the Fermi level it is lowest (0.055) at the Fermi level."]}, "run_times": {"this_property": ["Our DFT code, r²SCAN single point with density of states (31 atoms, 5×5×5 k-mesh, 9×9×9 k-mesh for the density of states): 3.3 min on 16 vCPUs (Intel Xeon)."]}}